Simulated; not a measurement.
{"series": "Competing phases: perovskite BaTiO₃ with 2 Ca for Ba and 2 M for Ti in 8 formula units, with its cations in a quasi-random order, stress-free", "what_changes": "M", "about": "These values are gathered from the members' own records, and the series may have further members that aren't given here. A pair of members is compared in the methods that have both. The methods disagree on it if two put it in opposite orders, each by more than any stated margin, and it's otherwise too close to tell if one is within that margin. Signs are counted likewise. A percentage is null where the mean size is within the margin. Agreement between methods doesn't show that they're right.", "quantities": [{"quantity": "its energy over the compounds into which it could split, in meV per formula unit", "methods_and_checks": ["DFT in VASP at 0 K, in small ordered cells, from structures that the learned potential PET-MAD proposed. Each functional has its own relaxations, but for HSE06, which is on the r²SCAN+rVV10 structures. For such cells it has no check against measurements. A doped cell is one arrangement in one shape of cell, either of which can decide the sign of a change."], "members": [{"member": "Hf", "note": "As the cell repeats, its added Ca and Hf atoms form endless rows of sites under 4 Å apart.", "r²SCAN+rVV10": 114.9, "PBEsol": 115.0, "LDA": 143.4, "HSE06": 85.3}, {"member": "Zr", "note": "As the cell repeats, its added Ca and Zr atoms form endless rows of sites under 4 Å apart.", "r²SCAN+rVV10": 120.5, "PBEsol": 117.8, "LDA": 148.3, "HSE06": 84.3}], "agreement": {"margin": 1.5, "all methods": {"on_each_member's_sign": {"agree": 2, "disagree": 0}, "on_each_pair's_order": {"agree": 0, "disagree": 0, "too_close_to_tell": 1}}, "PBEsol against r²SCAN+rVV10": {"on_each_member's_sign": {"agree": 2, "disagree": 0}, "on_each_pair's_order": {"agree": 1, "disagree": 0}, "mean_difference": -1.3, "mean_absolute_difference_as_percent_of_the_mean_size": 1.2, "mean_absolute_difference_in_changes_between_members_as_percent_of_their_mean_size": 50.0}, "LDA against r²SCAN+rVV10": {"on_each_member's_sign": {"agree": 2, "disagree": 0}, "on_each_pair's_order": {"agree": 1, "disagree": 0}, "mean_difference": 28.2, "mean_absolute_difference_as_percent_of_the_mean_size": 23.9, "mean_absolute_difference_in_changes_between_members_as_percent_of_their_mean_size": 12.5}, "HSE06 against r²SCAN+rVV10": {"on_each_member's_sign": {"agree": 2, "disagree": 0}, "on_each_pair's_order": {"agree": 0, "disagree": 0, "too_close_to_tell": 1}, "mean_difference": -32.9, "mean_absolute_difference_as_percent_of_the_mean_size": 28.0, "mean_absolute_difference_in_changes_between_members_as_percent_of_their_mean_size": 117.9}}}]}